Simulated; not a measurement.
{"material": "I-42d CuAlS₂(110) on I4/mmm BaO₂(001)", "family": "junctions of semiconductors and insulators", "design": {"substrate": "BaO2", "film": "CuAlS2", "fit": 1}, "method": "One abrupt interface between two stoichiometric slabs in vacuum, at 0 K, with the film strained to the substrate. Indices are on the axes of each space group's standard setting. Each crystal was relaxed beforehand in r²SCAN+rVV10 in VASP. The learned potential PET-MAD ranked its faces and endings, and with D3 chose the arrangement, and but for magnetic metals and some other magnets set the film's thinning and inner displacements and each slab's far face, which DFT holds as they are. r²SCAN+rVV10 in our DFT code (PAW, 480 eV, dipole correction) relaxed up to 6 Å on each side of the interface, and the same atoms of each slab alone, for up to three pairs of endings. The values are those of the pair with the highest work of separation less the cost of its two cuts, which is the potential's less what the bare slabs gain in DFT. Band edges are those of the unstrained bulk crystals in HSE06, plus any spin–orbit shift from r²SCAN in VASP, lined up by the atoms' potentials in each slab's middle, and followed to the interface along any field there.", "check_against_measurements": {"summary": "The valence offsets were compared with published measurements on 103 pairs, whatever face was measured, and the conduction offsets on 40, many of them derived from measured gaps. They were 0.91 and 0.93 eV off (root mean square). Half of the valence offsets were within 0.38 eV, but 19 missed by over 1 eV, and the worst by 3.9 eV. Sorted afterwards, those with a face that is said to be made neutral by a partly filled plane, or with a warning of a field, did no better than predicting no change, and those with a gap of over 6 eV were about 1.2 eV off. The work and the dipole are unchecked. About a fifth of the library was added after this comparison: most of its magnets, ordered alloys and semimetals, every crystal of over 24 atoms, and those with Pr, Nd or a noble gas.", "properties": {"valence offset": {"bar": "missed, with a mean error in a change of 0.92 eV, against a bar of 0.35 and 1.76 for predicting no change", "least_change_taken_as_resolved": "0.95 eV"}, "conduction offset": {"bar": "missed, with a mean error in a change of 0.70 eV, against a bar of 0.35 and 1.42 for predicting no change", "least_change_taken_as_resolved": "0.95 eV"}}}, "known_limit": "Our DFT code often warns that a k-mesh, which is shifted off Γ, lacks the crystal's symmetry. For 107 bulk crystals with that warning, the HSE06 gaps were within 0.1 eV of VASP's. Its effect on the slabs is untested.", "warnings": ["Nothing tests how far the two crystals would react in time, or whether this interface could be grown. Other faces, endings or oxygen contents can give very different values."], "caution": "Some of these results are doubtful; see the notes after them.", "substrate": {"formula": "BaO2", "space_group": "I4/mmm", "lattice_lengths_A": [3.79, 3.79, 6.813], "face": "(001)", "cells_in_the_ending": 1, "outer_planes_before_relaxing": "O, Ba at 0.7 Å, O at 1.5 Å", "on_the_relaxed_bare_face": "each element's outermost atom lies at a depth of 0.0 Å for O and 0.8 Å for Ba", "hse06_gap_eV": 3.86, "r2scan_rvv10_gap_without_spin_orbit_coupling_eV": 2.68, "spin_orbit_coupling_included": true, "bare_ionisation_energy_eV": 5.54, "bare_electron_affinity_eV": 1.68}, "film": {"formula": "CuAlS2", "space_group": "I-42d", "lattice_lengths_A": [5.277, 5.277, 10.446], "face": "(110)", "cells_in_the_ending": 1, "outer_planes_before_relaxing": "CuAlS₂, CuAlS₂ at 1.9 Å", "on_the_relaxed_bare_face": "each element's outermost atom lies at a depth of 0.0 Å for S, 0.9 Å for Cu and 0.9 Å for Al", "note": "The lattice lengths are the unstrained crystal's, and the bare levels the strained film's.", "hse06_gap_eV": 3.14, "r2scan_rvv10_gap_without_spin_orbit_coupling_eV": 2.24, "spin_orbit_coupling_included": true, "bare_ionisation_energy_eV": 6.37, "bare_electron_affinity_eV": 3.24}, "fit": "3 cells of CuAlS₂(110) on 8 of BaO₂(001), with [1-10] along [100], in 114.9 Å² and 264 atoms; the film is strained by +1.6% and −3.2% in the plane and +1.3% along its normal", "values": {"valence_offset_eV": 0.13, "conduction_offset_eV": -0.59, "work_of_separation_J_per_m2": 0.7, "shortest_distance_across_A": 1.68, "interface_dipole_eV": 0.96, "alignment": "between types I and II, as the two valence edges are nearly level"}, "standard_errors": {}, "definitions": {"valence_offset_eV": "The film's valence edge less the substrate's.", "conduction_offset_eV": "The film's conduction edge less the substrate's.", "work_of_separation_J_per_m2": "The energy to part the interface into two relaxed slabs, with the film still strained.", "shortest_distance_across_A": "The shortest distance between an atom of the substrate and one of the film.", "interface_dipole_eV": "How far joining raises the film's levels against the substrate's, from where a common vacuum level puts them."}, "search": ["the learned potential PET-MAD, with D3's dispersion, relaxed 32 placings, and has a work of separation of 0.83 J/m² for this one", "BaO₂ ends, before relaxing and in one cell of its face, in O, Ba at 0.7 Å, O at 1.5 Å", "CuAlS₂ ends, before relaxing and in one cell of its face, in CuAlS₂, CuAlS₂ at 1.9 Å"], "other_endings": [], "bonding": "shortest distance across 1.68 Å (Al–O, the film's atom first); contacts within 1.17 times their covalent radii and 0.7 Å of both atoms' shortest: Al–O 1.7 per nm² at 1.68–1.78 Å, S–Ba 6.1 per nm² at 3.16–3.70 Å", "structure": {"cell_A": [[-7.581, 0.0, 0.0], [-3.79, -15.161, 0.0], [0.0, 0.0, 51.84]], "symbols": "O Ba O O Ba O O Ba O O Ba O O Ba O O Ba O O Ba O O Ba O O Ba O O Ba O O Ba O O Ba O O Ba O O Ba O O Ba O O Ba O O Ba O O Ba O O Ba O O Ba O O Ba O O Ba O O Ba O O Ba O O Ba O O Ba O O Ba O O Ba O O Ba O O Ba O O Ba O O Ba O O Ba O O Ba O O Ba O O Ba O O Ba O O Ba O O Ba O O Ba O O Ba O O Ba O O Ba O O Ba O O Ba O O Ba O O Ba O O Ba O S Cu Al S S Cu Al S S Cu Al S S Cu Al S S Cu Al S S Cu Al S S Cu Al S S Cu Al S S Cu Al S S Cu Al S S Cu Al S S Cu Al S S Cu Al S S Cu Al S S Cu Al S S Cu Al S S Cu Al S S Cu Al S S Cu Al S S Cu Al S S Cu Al S S Cu Al S S Cu Al S S Cu Al S S Cu Al S S Cu Al S S Cu Al S S Cu Al S S Cu Al S S Cu Al S", "substrate_atoms": 144, "positions_from_the_learned_potential_A": [[-3.79, -7.59, 6.73], [-5.69, -9.49, 7.49], [-7.59, -11.38, 8.23], [-5.69, -9.47, 10.13], [-7.58, -11.38, 10.87], [-5.69, -9.48, 11.61], [-3.79, -7.58, 13.52], [-5.69, -9.48, 14.27], [-7.58, -11.37, 15.01], [-5.69, -9.48, 16.93], [-7.58, -11.37, 17.68], [-5.69, -9.48, 18.42], [-3.79, -7.58, 20.34], [-5.69, -9.48, 21.1], [-7.55, -11.34, 21.81], [-5.68, -9.45, 23.68], [-7.64, -11.41, 24.5], [-5.7, -9.44, 25.15], [-3.79, -3.8, 6.73], [-5.69, -5.7, 7.49], [-7.59, -7.59, 8.23], [-5.69, -5.68, 10.13], [-7.58, -7.59, 10.87], [-5.69, -5.69, 11.61], [-3.79, -3.79, 13.52], [-5.69, -5.69, 14.27], [-7.58, -7.58, 15.01], [-5.69, -5.69, 16.93], [-7.58, -7.58, 17.68], [-5.69, -5.69, 18.42], [-3.79, -3.79, 20.34], [-5.68, -5.68, 21.1], [-7.58, -7.56, 21.81], [-5.64, -5.7, 23.66], [-7.57, -7.62, 24.49], [-5.63, -5.72, 25.14], [-3.79, -0.01, 6.73], [-5.69, -1.91, 7.49], [-7.59, -3.8, 8.23], [-5.69, -1.89, 10.13], [-7.58, -3.8, 10.87], [-5.69, -1.9, 11.61], [-3.79, -0.0, 13.52], [-5.69, -1.9, 14.27], [-7.58, -3.79, 15.01], [-5.69, -1.9, 16.93], [-7.58, -3.79, 17.68], [-5.69, -1.9, 18.42], [-3.79, -0.0, 20.34], [-5.68, -1.87, 21.15], [-7.62, -3.75, 21.82], [-5.69, -1.93, 23.74], [-7.51, -3.88, 24.57], [-5.69, -1.91, 25.22], [-7.58, -7.59, 6.73], [-9.48, -9.49, 7.49], [-3.8, -11.38, 8.23], [-9.48, -9.47, 10.13], [-3.79, -11.38, 10.87], [-9.48, -9.48, 11.61], [-7.58, -7.58, 13.52], [-9.48, -9.48, 14.27], [-3.79, -11.37, 15.01], [-9.48, -9.48, 16.93], [-3.79, -11.37, 17.68], [-9.48, -9.48, 18.42], [-7.58, -7.58, 20.34], [-9.47, -9.5, 21.09], [-3.82, -11.33, 21.81], [-9.45, -9.43, 23.66], [-3.73, -11.39, 24.48], [-9.45, -9.46, 25.14], [-7.58, -3.8, 6.73], [-1.9, -5.7, 7.49], [-3.8, -7.59, 8.23], [-1.9, -5.68, 10.13], [-3.79, -7.59, 10.87], [-1.9, -5.69, 11.61], [-7.58, -3.79, 13.52], [-1.9, -5.69, 14.27], [-3.79, -7.58, 15.01], [-1.9, -5.69, 16.93], [-3.79, -7.58, 17.68], [-1.9, -5.69, 18.42], [-7.58, -3.79, 20.34], [-1.9, -5.7, 21.1], [-3.79, -7.57, 21.81], [-1.91, -5.62, 23.65], [-3.78, -7.64, 24.47], [-1.91, -5.77, 25.12], [-0.0, -0.01, 6.73], [-1.9, -1.91, 7.49], [-3.8, -3.8, 8.23], [-1.9, -1.89, 10.13], [-3.79, -3.8, 10.87], [-1.9, -1.9, 11.61], [-0.0, -0.0, 13.52], [-1.9, -1.9, 14.27], [-3.79, -3.79, 15.01], [-1.9, -1.9, 16.93], [-3.79, -3.79, 17.68], [-1.9, -1.9, 18.42], [-0.0, -0.0, 20.34], [-1.9, -1.89, 20.97], [-3.75, -3.74, 21.82], [-1.84, -1.88, 25.03], [-3.81, -3.84, 24.58], [-1.81, -2.84, 26.19], [-3.79, -11.38, 6.73], [-5.69, -13.28, 7.49], [-3.8, -0.01, 8.23], [-5.69, -13.26, 10.13], [-3.79, -0.01, 10.87], [-5.69, -13.27, 11.61], [-3.79, -11.37, 13.52], [-5.69, -13.27, 14.27], [-7.58, -15.16, 15.01], [-5.69, -13.27, 16.93], [-3.79, 0.0, 17.68], [-5.69, -13.27, 18.42], [-3.79, -11.37, 20.34], [-5.69, -13.27, 21.13], [-3.71, -0.07, 21.82], [-5.69, -13.31, 23.76], [-7.76, -14.9, 24.68], [-5.65, -13.23, 25.23], [-7.58, -11.38, 6.73], [-9.48, -13.28, 7.49], [-0.01, -0.01, 8.23], [-9.48, -13.26, 10.13], [-0.0, -0.01, 10.87], [-9.48, -13.27, 11.61], [-7.58, -11.37, 13.52], [-9.48, -13.27, 14.27], [-11.37, -15.16, 15.01], [-9.48, -13.27, 16.93], [0.0, 0.0, 17.68], [-9.48, -13.27, 18.42], [-7.58, -11.37, 20.34], [-9.48, -13.27, 21.17], [-0.08, -0.08, 21.82], [-9.52, -13.27, 23.57], [-11.19, -14.93, 24.61], [-9.29, -13.15, 26.21], [-9.48, -8.32, 45.11], [-7.51, -14.26, 44.21], [-3.92, -14.19, 44.21], [-9.52, -13.33, 44.74], [-7.51, -10.92, 42.88], [-5.6, -2.29, 43.06], [-9.42, -12.1, 42.88], [-3.78, -10.93, 42.8], [-9.44, -13.38, 41.0], [-3.77, -14.66, 41.0], [-7.58, -14.66, 40.98], [-9.49, -8.35, 40.96], [-3.8, -10.87, 39.12], [-9.47, -12.14, 39.1], [-5.67, -2.02, 39.09], [-7.55, -10.88, 39.06], [-9.45, -8.35, 37.23], [-7.58, -14.67, 37.2], [-3.78, -14.66, 37.2], [-9.49, -13.39, 37.17], [-7.59, -10.87, 35.34], [-5.68, -2.03, 35.32], [-9.46, -12.13, 35.31], [-3.76, -10.88, 35.28], [-9.45, -13.41, 33.45], [-3.79, -14.67, 33.42], [-7.57, -14.66, 33.42], [-9.49, -8.34, 33.39], [-3.8, -10.88, 31.58], [-9.47, -12.14, 31.52], [-5.68, -2.01, 31.53], [-7.55, -10.87, 31.52], [-9.49, -8.41, 29.72], [-7.6, -14.73, 29.64], [-3.75, -14.62, 29.63], [-9.46, -13.4, 29.66], [-7.58, -10.88, 27.77], [-5.56, -11.76, 28.21], [-9.46, -12.26, 27.64], [-3.65, -10.87, 27.61], [-5.69, -13.38, 45.11], [-7.51, -4.15, 44.21], [-3.92, -4.09, 44.21], [-1.94, -3.22, 44.74], [-7.51, -0.81, 42.88], [-9.39, -7.35, 43.06], [-1.84, -2.0, 42.88], [-3.78, -0.82, 42.8], [-1.86, -3.28, 41.0], [-3.77, -4.55, 41.0], [-7.58, -4.55, 40.98], [-5.7, -13.41, 40.96], [-3.8, -0.76, 39.12], [-1.89, -2.03, 39.1], [-1.88, -7.07, 39.09], [-7.55, -0.77, 39.06], [-5.66, -13.41, 37.23], [-7.58, -4.56, 37.2], [-3.78, -4.55, 37.2], [-1.91, -3.28, 37.17], [-7.59, -0.76, 35.34], [-1.89, -7.09, 35.32], [-1.88, -2.02, 35.31], [-3.76, -0.77, 35.28], [-1.87, -3.3, 33.45], [-3.79, -4.56, 33.42], [-7.57, -4.55, 33.42], [-5.7, -13.39, 33.39], [-3.78, -0.8, 31.58], [-1.87, -2.07, 31.47], [-1.89, -7.09, 31.52], [-7.55, -0.77, 31.51], [-5.68, -13.44, 29.7], [-7.49, -4.74, 29.5], [-3.68, -4.47, 29.64], [-1.8, -3.28, 29.53], [-7.55, -0.7, 27.77], [-5.56, -1.63, 28.22], [-1.89, -1.88, 27.68], [-3.69, -0.64, 27.68], [-5.69, -3.27, 45.11], [-3.72, -9.2, 44.21], [-7.71, -9.14, 44.21], [-5.73, -8.28, 44.74], [-3.72, -5.86, 42.88], [-5.6, -12.4, 43.06], [-5.63, -7.05, 42.88], [-7.57, -5.87, 42.8], [-5.65, -8.33, 41.0], [-7.56, -9.61, 41.0], [-3.79, -9.61, 40.98], [-5.7, -3.3, 40.96], [-7.59, -5.81, 39.12], [-5.68, -7.09, 39.1], [-5.67, -12.13, 39.09], [-3.76, -5.82, 39.06], [-5.66, -3.3, 37.23], [-3.79, -9.61, 37.2], [-7.57, -9.6, 37.2], [-5.7, -8.34, 37.17], [-3.8, -5.81, 35.34], [-5.68, -12.14, 35.32], [-5.67, -7.07, 35.31], [-7.55, -5.82, 35.28], [-5.66, -8.35, 33.45], [-7.58, -9.61, 33.42], [-3.78, -9.6, 33.42], [-5.7, -3.28, 33.39], [-7.59, -5.82, 31.56], [-5.66, -7.07, 31.48], [-5.68, -12.13, 31.52], [-3.74, -5.79, 31.5], [-5.64, -3.32, 29.69], [-3.77, -9.8, 29.55], [-7.6, -9.66, 29.59], [-5.67, -8.43, 29.65], [-3.88, -5.74, 27.78], [-1.92, -6.69, 28.31], [-5.84, -6.61, 28.41], [-7.64, -5.82, 27.5]], "relaxed_positions_A": [[-3.79, -7.59, 6.73], [-5.69, -9.49, 7.49], [-7.59, -11.38, 8.23], [-5.69, -9.47, 10.13], [-7.58, -11.38, 10.87], [-5.69, -9.48, 11.61], [-3.79, -7.58, 13.52], [-5.69, -9.48, 14.27], [-7.58, -11.37, 15.01], [-5.69, -9.48, 16.93], [-7.58, -11.37, 17.68], [-5.69, -9.48, 18.42], [-3.79, -7.58, 20.34], [-5.69, -9.47, 21.08], [-7.55, -11.35, 21.81], [-5.69, -9.48, 23.71], [-7.63, -11.4, 24.47], [-5.7, -9.46, 25.18], [-3.79, -3.8, 6.73], [-5.69, -5.7, 7.49], [-7.59, -7.59, 8.23], [-5.69, -5.68, 10.13], [-7.58, -7.59, 10.87], [-5.69, -5.69, 11.61], [-3.79, -3.79, 13.52], [-5.69, -5.69, 14.27], [-7.58, -7.58, 15.01], [-5.69, -5.69, 16.93], [-7.58, -7.58, 17.68], [-5.69, -5.69, 18.42], [-3.79, -3.79, 20.34], [-5.68, -5.68, 21.08], [-7.58, -7.57, 21.81], [-5.65, -5.72, 23.67], [-7.58, -7.61, 24.46], [-5.64, -5.73, 25.15], [-3.79, -0.01, 6.73], [-5.69, -1.91, 7.49], [-7.59, -3.8, 8.23], [-5.69, -1.89, 10.13], [-7.58, -3.8, 10.87], [-5.69, -1.9, 11.61], [-3.79, 0.0, 13.52], [-5.69, -1.9, 14.27], [-7.58, -3.79, 15.01], [-5.69, -1.9, 16.93], [-7.58, -3.79, 17.68], [-5.69, -1.9, 18.42], [-3.79, 0.0, 20.34], [-5.68, -1.87, 21.13], [-7.62, -3.75, 21.82], [-5.67, -1.92, 23.77], [-7.52, -3.89, 24.54], [-5.73, -1.92, 25.25], [-7.58, -7.59, 6.73], [-9.48, -9.49, 7.49], [-3.8, -11.38, 8.23], [-9.48, -9.47, 10.13], [-3.79, -11.38, 10.87], [-9.48, -9.48, 11.61], [-7.58, -7.58, 13.52], [-9.48, -9.48, 14.27], [-3.79, -11.37, 15.01], [-9.48, -9.48, 16.93], [-3.79, -11.37, 17.68], [-9.48, -9.48, 18.42], [-7.58, -7.58, 20.34], [-9.47, -9.49, 21.07], [-3.83, -11.33, 21.81], [-9.46, -9.45, 23.7], [-3.75, -11.39, 24.45], [-9.46, -9.48, 25.17], [-7.58, -3.8, 6.73], [-1.9, -5.7, 7.49], [-3.8, -7.59, 8.23], [-1.9, -5.68, 10.13], [-3.79, -7.59, 10.87], [-1.9, -5.69, 11.61], [-7.58, -3.79, 13.52], [-1.9, -5.69, 14.27], [-3.79, -7.58, 15.01], [-1.9, -5.69, 16.93], [-3.79, -7.58, 17.68], [-1.9, -5.69, 18.42], [-7.58, -3.79, 20.34], [-1.9, -5.69, 21.08], [-3.79, -7.58, 21.81], [-1.92, -5.66, 23.67], [-3.78, -7.63, 24.45], [-1.92, -5.78, 25.13], [-0.0, -0.01, 6.73], [-1.9, -1.91, 7.49], [-3.8, -3.8, 8.23], [-1.9, -1.89, 10.13], [-3.79, -3.8, 10.87], [-1.9, -1.9, 11.61], [0.0, 0.0, 13.52], [-1.9, -1.9, 14.27], [-3.79, -3.79, 15.01], [-1.9, -1.9, 16.93], [-3.79, -3.79, 17.68], [-1.9, -1.9, 18.42], [0.0, 0.0, 20.34], [-1.9, -1.9, 20.96], [-3.75, -3.74, 21.82], [-1.86, -1.87, 24.98], [-3.82, -3.85, 24.56], [-1.83, -2.83, 26.14], [-3.79, -11.38, 6.73], [-5.69, -13.28, 7.49], [-3.8, -0.01, 8.23], [-5.69, -13.26, 10.13], [-3.79, -0.01, 10.87], [-5.69, -13.27, 11.61], [-3.79, -11.37, 13.52], [-5.69, -13.27, 14.27], [-7.58, -15.16, 15.01], [-5.69, -13.27, 16.93], [-3.79, 0.0, 17.68], [-5.69, -13.27, 18.42], [-3.79, -11.37, 20.34], [-5.69, -13.27, 21.11], [-3.72, -0.07, 21.82], [-5.69, -13.3, 23.78], [-7.75, -14.93, 24.64], [-5.66, -13.24, 25.26], [-7.58, -11.38, 6.73], [-9.48, -13.28, 7.49], [-0.01, -0.01, 8.23], [-9.48, -13.26, 10.13], [-0.0, -0.01, 10.87], [-9.48, -13.27, 11.61], [-7.58, -11.37, 13.52], [-9.48, -13.27, 14.27], [-11.37, -15.16, 15.01], [-9.48, -13.27, 16.93], [0.0, 0.0, 17.68], [-9.48, -13.27, 18.42], [-7.58, -11.37, 20.34], [-9.47, -13.27, 21.13], [-0.07, -0.08, 21.82], [-9.53, -13.26, 23.59], [-11.22, -14.97, 24.57], [-9.27, -13.19, 26.19], [-9.47, -8.31, 45.11], [-7.5, -14.25, 44.21], [-3.91, -14.18, 44.21], [-9.51, -13.32, 44.75], [-7.5, -10.91, 42.88], [-5.59, -2.28, 43.06], [-9.41, -12.09, 42.88], [-3.77, -10.92, 42.8], [-9.43, -13.37, 41.0], [-3.76, -14.65, 41.0], [-7.57, -14.65, 40.98], [-9.48, -8.34, 40.96], [-3.79, -10.86, 39.12], [-9.46, -12.13, 39.1], [-5.66, -2.01, 39.09], [-7.54, -10.87, 39.06], [-9.44, -8.34, 37.23], [-7.57, -14.66, 37.2], [-3.77, -14.65, 37.2], [-9.48, -13.38, 37.17], [-7.58, -10.86, 35.34], [-5.67, -2.02, 35.32], [-9.45, -12.12, 35.31], [-3.75, -10.87, 35.28], [-9.44, -13.4, 33.45], [-3.78, -14.66, 33.42], [-7.56, -14.65, 33.42], [-9.48, -8.33, 33.39], [-3.8, -10.86, 31.55], [-9.47, -12.13, 31.53], [-5.68, -2.01, 31.52], [-7.55, -10.86, 31.51], [-9.49, -8.39, 29.7], [-7.57, -14.73, 29.65], [-3.74, -14.65, 29.61], [-9.46, -13.41, 29.65], [-7.62, -10.87, 27.75], [-5.61, -11.78, 28.1], [-9.43, -12.32, 27.61], [-3.66, -10.94, 27.66], [-5.68, -13.37, 45.11], [-7.5, -4.14, 44.21], [-3.91, -4.08, 44.21], [-1.93, -3.21, 44.75], [-7.5, -0.8, 42.88], [-9.38, -7.34, 43.06], [-1.83, -1.99, 42.88], [-3.77, -0.81, 42.8], [-1.85, -3.27, 41.0], [-3.76, -4.54, 41.0], [-7.57, -4.54, 40.98], [-5.69, -13.4, 40.96], [-3.79, -0.75, 39.12], [-1.88, -2.02, 39.1], [-1.87, -7.06, 39.09], [-7.54, -0.76, 39.06], [-5.65, -13.4, 37.23], [-7.57, -4.55, 37.2], [-3.77, -4.54, 37.2], [-1.9, -3.27, 37.17], [-7.58, -0.75, 35.34], [-1.88, -7.08, 35.32], [-1.87, -2.01, 35.31], [-3.75, -0.76, 35.28], [-1.86, -3.29, 33.45], [-3.78, -4.55, 33.42], [-7.56, -4.54, 33.42], [-5.69, -13.38, 33.39], [-3.78, -0.79, 31.58], [-1.87, -2.07, 31.48], [-1.89, -7.07, 31.53], [-7.55, -0.76, 31.5], [-5.66, -13.42, 29.68], [-7.51, -4.7, 29.5], [-3.68, -4.48, 29.62], [-1.8, -3.26, 29.52], [-7.55, -0.68, 27.74], [-5.55, -1.65, 28.14], [-1.88, -1.89, 27.65], [-3.67, -0.62, 27.67], [-5.68, -3.26, 45.11], [-3.71, -9.19, 44.21], [-7.7, -9.13, 44.21], [-5.72, -8.27, 44.75], [-3.71, -5.85, 42.88], [-5.59, -12.39, 43.06], [-5.62, -7.04, 42.88], [-7.56, -5.86, 42.8], [-5.64, -8.32, 41.0], [-7.55, -9.6, 41.0], [-3.78, -9.6, 40.98], [-5.69, -3.29, 40.96], [-7.58, -5.8, 39.12], [-5.67, -7.08, 39.1], [-5.66, -12.12, 39.09], [-3.75, -5.81, 39.06], [-5.65, -3.29, 37.23], [-3.78, -9.6, 37.2], [-7.56, -9.59, 37.2], [-5.69, -8.33, 37.17], [-3.79, -5.8, 35.34], [-5.67, -12.13, 35.32], [-5.66, -7.06, 35.31], [-7.54, -5.81, 35.28], [-5.65, -8.34, 33.45], [-7.57, -9.6, 33.42], [-3.77, -9.59, 33.42], [-5.69, -3.27, 33.39], [-7.59, -5.81, 31.55], [-5.65, -7.07, 31.51], [-5.68, -12.12, 31.52], [-3.74, -5.78, 31.49], [-5.63, -3.31, 29.67], [-3.76, -9.75, 29.52], [-7.6, -9.65, 29.59], [-5.69, -8.4, 29.63], [-3.87, -5.73, 27.75], [-1.88, -6.7, 28.25], [-5.84, -6.59, 28.36], [-7.63, -5.76, 27.48]], "largest_force_eV_per_A": 0.042}, "notes_on_the_results": {"warnings": ["The joined cell has next to no gap in r²SCAN, so the offsets depend on how the states there are filled.", "The joined cell has rearranged, moving an atom of O in BaO₂ by 1.3 Å, and another search could end elsewhere.", "The crystals have begun to react or mix, and the values include that. These atoms have lost at least half of their shortest bonds to their own crystal, and are bonded to the other: 1 O of BaO₂ (from O to Al)."]}, "run_times": ["structure search with the learned potential PET-MAD and D3 (264 atoms): 498 s on 16 vCPUs (Intel Xeon).", "r²SCAN+rVV10 potentials and edges of a bulk crystal in our DFT code, 2 runs (3 to 8 atoms): 4 to 6 s each on 16 vCPUs (AMD EPYC, Intel Xeon).", "HSE06 band edges of a bulk crystal in our DFT code, 2 runs (3 to 8 atoms): 8 to 15 s each on 16 vCPUs (AMD EPYC).", "r²SCAN+rVV10 relaxation of a slab in our DFT code, 3 runs (120 to 264 atoms): 102 to 1,983 s each on 16 vCPUs (Intel Xeon).", "r²SCAN+rVV10 single point of a slab in our DFT code (264 atoms): 425 s on 60 vCPUs (Intel Xeon).", "r²SCAN+rVV10 single point of a slab in our DFT code, 2 runs (120 to 144 atoms): 52 to 140 s each on 16 vCPUs (AMD EPYC, Intel Xeon)."]}